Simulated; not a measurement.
{"series": "Selective deposition: Ru(tmm)(CO)₃ [tricarbonyl(trimethylenemethane)ruthenium] on a layer of imidazole on each surface", "what_changes": "the surface", "about": "These values are gathered from the members' own records, and the series may have further members that aren't given here. A pair of members is compared in the methods that have both. The methods disagree on it if two put it in opposite orders, each by more than any stated margin, and it's otherwise too close to tell if one is within that margin. Signs are counted likewise. A percentage is null where the mean size is within the margin. Agreement between methods doesn't show that they're right.", "quantities": [{"quantity": "the whole precursor's adsorption energy on the full layer, in eV", "methods_and_checks": ["Plane-wave PAW DFT on slabs in the DFT code. Learned potentials proposed the structures, r²SCAN+rVV10 converged them, and any other method is a single point on those. Energies have no zero-point terms. Each member has the fastest of its searched reactions, by transition-state theory at 250 °C and 10 Pa, so the sort can change along the series. A product can fall back until its by-product leaves, or until a further step uses it up, which is assumed to take a second. An H atom that splits off an arriving molecule on a metal is assumed not to return. The layer is one packing in a small periodic cell, on an ideal slab, and a missing molecule repeats in every cell. A real layer has a range of gaps, and boundaries and dirt, and can spread aside to make room. A co-reactant can also change it, as by hydrolysing a silane's remaining ligands. So these numbers don't say whether a real film grows. No barrier in a layer has been checked against a measurement. Forty cases on layers were searched again, from another seed and with twice the effort. In r²SCAN+rVV10, 76 bound states moved by 0.06 eV on average (5% of the binding), and three were lower by 0.2 to 0.9 eV. 126 reactions' tops moved by 0.15 eV (13% of their mean distance from the gas's level): 12 were lower by 0.2 to 1.3 eV, and 14 higher by 0.2 to 1.0. So the fastest rate at 250 °C moved over a hundredfold on 17 of 75 faces. Both searches share their potentials and their rules for sites, and can miss the same path. These are calculated steps on ideal slabs, and no forecast of whether or where a film grows, even where the methods agree. A rule that we built on such steps called 22 of 50 published cases of selective deposition rightly (44%), where always saying “no selectivity” gets 25."], "members": [{"member": "bare Ru(0001)", "r²SCAN+rVV10": -0.64, "rev-vdW-DF2": -0.58, "optB88-vdW": -0.78}]}, {"quantity": "the energy of the fastest reaction's top on the full layer, from the reactants, in eV"}, {"quantity": "the whole precursor's adsorption energy on the layer with one molecule missing, in eV", "methods_and_checks": ["Plane-wave PAW DFT on slabs in the DFT code. Learned potentials proposed the structures, r²SCAN+rVV10 converged them, and any other method is a single point on those. Energies have no zero-point terms. Each member has the fastest of its searched reactions, by transition-state theory at 250 °C and 10 Pa, so the sort can change along the series. A product can fall back until its by-product leaves, or until a further step uses it up, which is assumed to take a second. An H atom that splits off an arriving molecule on a metal is assumed not to return. The layer is one packing in a small periodic cell, on an ideal slab, and a missing molecule repeats in every cell. A real layer has a range of gaps, and boundaries and dirt, and can spread aside to make room. A co-reactant can also change it, as by hydrolysing a silane's remaining ligands. So these numbers don't say whether a real film grows. No barrier in a layer has been checked against a measurement. Forty cases on layers were searched again, from another seed and with twice the effort. In r²SCAN+rVV10, 76 bound states moved by 0.06 eV on average (5% of the binding), and three were lower by 0.2 to 0.9 eV. 126 reactions' tops moved by 0.15 eV (13% of their mean distance from the gas's level): 12 were lower by 0.2 to 1.3 eV, and 14 higher by 0.2 to 1.0. So the fastest rate at 250 °C moved over a hundredfold on 17 of 75 faces. Both searches share their potentials and their rules for sites, and can miss the same path. These are calculated steps on ideal slabs, and no forecast of whether or where a film grows, even where the methods agree. A rule that we built on such steps called 22 of 50 published cases of selective deposition rightly (44%), where always saying “no selectivity” gets 25."], "members": [{"member": "bare Ru(0001)", "r²SCAN+rVV10": -0.82, "rev-vdW-DF2": -0.64, "optB88-vdW": -0.88}]}, {"quantity": "the energy of the fastest reaction's top on the layer with one molecule missing, from the reactants, in eV"}]}